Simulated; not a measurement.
{"title": "A molecule breaks one of a surface atom's bonds (the etchant: Br₂; the proton's relay: none; the surface: Si(100)-(2×1), with one Br on each dimer atom; the site: 1; the bond: to *Si (a back bond); the atom's end groups: Br₃; the atom's bonds to the solid: 1; the earlier steps: 2 × Br₂)", "sort": "a molecule breaks one of a surface atom's bonds", "series": [{"series": "A molecule breaks one of a surface atom's bonds (the proton's relay: none; the surface: Si(100)-(2×1), with one Br on each dimer atom; the site: 1; the bond: to *Si (a back bond); the atom's end groups: Br₃; the atom's bonds to the solid: 1; the earlier steps: 2 × Br₂)", "what_changes": "the etchant", "here": "Br₂"}, {"series": "A molecule breaks one of a surface atom's bonds (the etchant: Br₂; the proton's relay: none; the atom's end groups: Br₃; the atom's bonds to the solid: 1; the earlier steps: 2 × Br₂; the kind of bond: one to the solid)", "what_changes": "the surface and its site", "here": "Si(100)-(2×1), with one Br on each dimer atom; site 1; (*Si)SiBr₃; bond to *Si (a back bond)"}, {"series": "A molecule breaks one of a surface atom's bonds (the etchant: Br₂; the proton's relay: none; the surface: Si(100)-(2×1), with one Br on each dimer atom; the site: 1; the atom's end groups at first: Br; the kind of bond: one to the solid; the earlier steps' gas: Br₂)", "what_changes": "the number of earlier steps on that atom, and where an atom has unlike bonds the one that breaks", "here": "2, (*Si)SiBr₃, bond to *Si (a back bond)"}, {"series": "A molecule breaks one of a surface atom's bonds (the etchant: X₂; the proton's relay: none; the surface: Si(100)-(2×1), with one X on each dimer atom; the site: 1; the bond: to *Si (a back bond); the atom's end groups: X₃; the atom's bonds to the solid: 1; the earlier steps: 2 × X₂)", "what_changes": "the halogen X", "here": "Br"}], "method": "The structures were to be converged with r²SCAN+rVV10 on a slab, in the DFT code, after any search for them with a learned potential.", "no_result": "The step wasn't searched, since the product of the earlier step (*Si)₂SiBr₂ + Br₂(g) → (*Si)SiBr₃ + *SiBr rearranged as it relaxed. ", "run_times": ["search for the lowest product with the learned potential PET-MAD and D3(BJ), 3 runs (82 to 84 atoms): 128 to 307 s each on 16 vCPUs (AMD EPYC, Intel Xeon).", "r²SCAN+rVV10 relaxation, with the learned potential PET-MAD choosing the steps, 7 runs (80 to 84 atoms): 28 to 39 s each on 16 vCPUs (AMD EPYC).", "r²SCAN+rVV10 single point, with a search for lower electronic states, 7 runs (80 to 84 atoms): 43 to 47 s each on 16 vCPUs (AMD EPYC).", "r²SCAN+rVV10 relaxation of a molecule in the DFT code, with the learned potential PET-MAD choosing the steps (2 atoms): 9 s on 8 vCPUs (AMD EPYC).", "r²SCAN+rVV10 single point of a molecule in the DFT code, with a search for lower electronic states (2 atoms): 12 s on 8 vCPUs (AMD EPYC)."]}